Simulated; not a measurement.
{"reaction": "MoO2I2 + Zn(C2H5)2 → MoO2(C2H5)I + Zn(C2H5)I", "what": "Exchange of ligands in the gas: I on Mo changes places with C2H5 on the Zn of Zn(C2H5)2.", "about": "One reaction of two uncharged molecules in the gas. The first is a precursor for atomic layer or chemical vapour deposition, a fragment of one or the product of its earlier exchanges, and the other a co-reactant, etchant, by-product or radical that it may meet. Such reactions run where doses overlap, and are only analogues of those on a surface. The reaction was listed by rule, so the same pair may react faster in another way, and its molecules may never have been made. Each is taken as a monomer, though some, such as BH3 and many of Al's, dimerise. Formulas show which atoms are joined, and no multiple bonds.", "method": {"program": "PySCF 2.15.1, in Gaussian basis sets with density fitting. Elements beyond Kr have scalar-relativistic core potentials, and lighter ones no relativity.", "search": "The learned potential OrbMol-v2 searched each molecule's shapes, conformers and spins. It sought the path from random guesses with the bonds half made, and by drawing the free molecules together, and followed each saddle down on both sides. Isomers of one complex are taken to interconvert freely.", "structures": "The lowest few forms of each molecule and the lowest path's saddles were relaxed in ωB97X-D3(BJ), in def2-TZVP with def2-SVP on C and H. So were that path's intermediates, and the reactants' complex and the deepest one where the potential binds them by over 34 kJ/mol, in one whole spin. That functional also gave the harmonic vibrations (by finite differences), the dipoles, the Mayer bond orders and the Hirshfeld charges, whose free atoms are spherical, spin-restricted Hartree–Fock ones.", "energies": "Single points on those structures in def2-TZVPD, with no counterpoise correction. ωB97M-V is the main method, and each molecule has the spin that is lowest in it. Open shells are unrestricted, and so is a singlet saddle, pair's complex or molecule with a partly filled d shell, where ωB97X-D3(BJ) finds that lower. Those states were tested for stability only in that functional, from which the others start. The d⁰ molecules of Cr, Ru and Os were tested too, unless a doubt says otherwise, but are taken as open shells only where all four functionals prefer that by 8 kJ/mol or more, since exact exchange favours it. Other singlet molecules are restricted and untested. r²SCAN has no exact exchange, and usually puts barriers too low. Spin–orbit coupling is left out, but for the levels of free O, OH and halogen atoms, which are from separate first-order PBE0 runs in our DFT code.", "CCSD(T)": "On restricted Hartree–Fock orbitals with a frozen core, in def2-TZVPP, plus MP2's change on going to def2-QZVPP. It isn't extrapolated to a complete basis. Transition metals' outer s and p shells, and the d shells of Ga to Br and In to I, are correlated in these valence bases with no counterpoise correction, which overbinds their saddles and complexes (by up to 26 kJ/mol, or 39%, in a few tests in MP2).", "thermal_terms": "Ideal gases at 1 bar, of rigid rotors with unscaled harmonic vibrations, each in one conformer. The entropy of modes under about 100 cm⁻¹ is damped by Grimme's formula. All the methods share these terms.", "rates": "Transition-state theory from the free reactants over each saddle, with Eckart's tunnelling. That is in series with their meeting, as hard spheres 5 Å across, and with the products' parting, by detailed balance with such a meeting (or for a single product, with its falling apart at kT/h). They're forward rates, in the limit of high pressure, with any complex in a steady state. An error of 10 kJ/mol changes one eightfold at 300 °C. The shared entropies' error can be tenfold too, and isn't in the spread."}, "known_errors": ["Against measurements on small molecules, ωB97M-V missed three of our five marks. Its reaction enthalpies are off by 7 kJ/mol on average (8%) in 27 cases with no transition metal, which passed, and by 20 (24%) in 14 with one, which missed. Its 16 rates of abstraction are off threefold on average, which passed. Its 12 other rates are off twentyfold, and their changes between like cases by 106%, which missed. The worst are its only two of transition metals: Ti(NMe2)4 with NH3 is ten million times too slow, for no known reason, and Fe(CO)4 with H2, which changes spin, 20,000 times too fast. Its 20 activation energies are off by 7 kJ/mol (42%), which missed. In that order CCSD(T), which lacks that Ti case, is off by 6%, 16%, elevenfold, eightfold and 21%. Four more cases have no calculated rate. Nearly all the rates are of silanes and germanes, and none is of Mo, W, Ru, Rh or Ir, nor of an exchange between centres, a silylation, an addition to an oxo or a transfer of O.", "In 47 random cases with a rate, most of them small, a separate search from other random starts gave one over ten times higher in 1 (2%), by 300,000 times, and over ten times lower in 2.", "DFT refines only the potential's lowest saddle for a stage, unless that fails. "], "molecules": {"MoO2I2": {"spin": "singlet", "reacting_bonds": ["Mo–I 2.57 Å, order 1.12"], "charges_e": ["Mo +0.75"], "dipole_D": 1.74, "symmetry_number": 2}, "Zn(C2H5)2": {"spin": "singlet", "reacting_bonds": ["Zn–C 1.96 Å, order 0.97"], "charges_e": ["Zn +0.48"], "dipole_D": 0.13, "symmetry_number": 2}, "MoO2(C2H5)I": {"spin": "singlet", "reacting_bonds": ["Mo–C 2.09 Å, order 1.03"], "charges_e": ["Mo +0.81"], "dipole_D": 2.95, "symmetry_number": 1}, "Zn(C2H5)I": {"spin": "singlet", "reacting_bonds": ["Zn–I 2.42 Å, order 1.10"], "charges_e": ["Zn +0.45"], "dipole_D": 2.2, "symmetry_number": 1}}, "reaction_enthalpy_at_298_K_kJ_mol": {"ωB97M-V": -72.1, "PW6B95-D3(BJ)": -64.7, "PBE0-D3(BJ)": -66.9, "r²SCAN-D4": -61.2, "CCSD(T)": -56.3, "range": "15.8 kJ/mol, 25% of their mean size", "signs": "agree"}, "of_which_zero_point_kJ_mol": 0.6, "reaction_entropy_at_298_K_J_mol_K": 6.4, "ωB97M-V_reaction_free_energy_at_1_bar_kJ_mol": {"100 °C": -74.5, "200 °C": -75.3, "300 °C": -76.0, "400 °C": -76.8}, "paths": [{"whole_spin": "singlet", "tries": 208, "path": "The lowest found. A lower one may exist.", "stages": [{"saddle_between": "the reactants' complex and the products' complex, by descents in DFT", "imaginary_mode_cm-1": "101i", "enthalpy_over_the_free_reactants_at_298_K_kJ_mol": {"ωB97M-V": 4.8, "PW6B95-D3(BJ)": -5.9, "PBE0-D3(BJ)": -0.1, "r²SCAN-D4": -1.0, "range": "10.7 kJ/mol, of values near zero", "signs": "differ"}, "of_which_zero_point_kJ_mol": 2.8, "entropy_at_298_K_J_mol_K": -194.2, "parting": ["Mo–I 2.62 Å, order 1.07", "Zn–C 2.00 Å, order 0.89"], "forming": ["Mo–C 3.03 Å, order 0.15", "Zn–I 3.10 Å, order 0.08"], "charge_on_the_first_reactants_atoms_e": 0.03, "structure_Å": "Mo 0.00 0.00 0.00; I -0.46 1.77 -1.88; I -2.37 -0.96 0.19; O 0.96 -1.32 -0.31; O 0.35 0.61 1.52; Zn 1.64 2.47 0.29; C 2.81 1.04 -0.45; H 3.45 1.75 -1.02; H 2.47 0.35 -1.23; C 3.65 0.31 0.60; H 4.08 1.00 1.34; H 3.04 -0.42 1.16; H 4.49 -0.25 0.16; C 0.93 4.11 1.08; H 1.01 4.93 0.34; H 1.58 4.41 1.93; C -0.52 3.98 1.56; H -1.20 3.70 0.74; H -0.91 4.93 1.99; H -0.63 3.21 2.34"}], "lowest_complexes_found": [{"what": "the products' complex", "enthalpy_over_the_free_reactants_at_298_K_kJ_mol": {"ωB97M-V": -105.9, "PW6B95-D3(BJ)": -103.7, "PBE0-D3(BJ)": -100.3, "r²SCAN-D4": -95.8, "range": "10.1 kJ/mol, 10% of their mean size", "signs": "agree"}, "entropy_at_298_K_J_mol_K": -171.8, "parting": ["Mo–I 4.08 Å, order 0.04", "Zn–C 4.44 Å, order 0.00"], "forming": ["Mo–C 2.07 Å, order 1.08", "Zn–I 2.45 Å, order 0.98"], "charge_on_the_first_reactants_atoms_e": -0.18}]}], "rates": {"°C": [100, 200, 300, 400], "log10_rate_constant_cm3_per_molecule_and_s": {"ωB97M-V": [-17.4, -17.1, -17.0, -16.9], "PW6B95-D3(BJ)": [-15.9, -16.0, -16.0, -16.0], "PBE0-D3(BJ)": [-16.9, -16.8, -16.7, -16.6], "r²SCAN-D4": [-16.5, -16.5, -16.5, -16.4], "range": [1.5, 1.1, 1.0, 0.9]}, "ωB97M-V_log10_chance_per_collision": [-7.7, -7.5, -7.4, -7.3], "ωB97M-V_limited_at_300_°C_by": "a saddle", "ωB97M-V_tunnelling_factor_at_the_highest_saddle": [1.0, 1.0, 1.0, 1.0]}, "run_times": ["search over shapes, conformers and spins, with the learned potential OrbMol-v2, 4 runs (5 to 15 atoms): 17 to 32 s each on 4 vCPUs (AMD EPYC).", "ωB97X-D3(BJ) relaxations and vibrations, and single points in four functionals, in PySCF, 3 runs (5 to 15 atoms): 303 to 725 s each on 8 vCPUs (AMD EPYC, Intel Xeon).", "ωB97X-D3(BJ) relaxations and vibrations, and single points in four functionals, in PySCF (9 atoms): 239 s on 4 vCPUs (AMD EPYC).", "search for a reaction's path, with the learned potential OrbMol-v2, 2 runs (20 atoms): 630 to 1,078 s each on 16 vCPUs (AMD EPYC).", "ωB97X-D3(BJ) saddle search and vibrations, and single points in four functionals, in PySCF (20 atoms): 6,782 s on 16 vCPUs (AMD EPYC).", "ωB97X-D3(BJ) relaxation of a complex, its vibrations, and single points in four functionals, in PySCF (20 atoms): 3,345 s on 16 vCPUs (AMD EPYC).", "CCSD(T) in a triple-zeta basis, and MP2 in that and a quadruple-zeta one, in PySCF (5 atoms): 1,362 s on 8 vCPUs (AMD EPYC).", "CCSD(T) in a triple-zeta basis, and MP2 in that and a quadruple-zeta one, in PySCF, 3 runs (9 to 15 atoms): 576 to 1,568 s each on 16 vCPUs (AMD EPYC)."]}